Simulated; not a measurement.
{"material": "I4₁/amd TiO₂(101) on C2/c SnNb₂O₆(100)", "family": "junctions of semiconductors and insulators", "design": {"substrate": "SnNb2O6", "film": "TiO2 I4_1/amd", "fit": 1}, "method": "One abrupt interface between two stoichiometric slabs in vacuum, at 0 K, with the film strained to the substrate. Indices are on the axes of each space group's standard setting. Each crystal was relaxed beforehand in r²SCAN+rVV10 in VASP. The learned potential PET-MAD ranked its faces and endings, and with D3 chose the arrangement, and but for magnetic metals and some other magnets set the film's thinning and inner displacements and each slab's far face, which DFT holds as they are. r²SCAN+rVV10 in our DFT code (PAW, 480 eV, dipole correction) relaxed up to 6 Å on each side of the interface, and the same atoms of each slab alone, for up to three pairs of endings. The values are those of the pair with the highest work of separation less the cost of its two cuts, which is the potential's less what the bare slabs gain in DFT. Band edges are those of the unstrained bulk crystals in HSE06, plus any spin–orbit shift from r²SCAN in VASP, lined up by the atoms' potentials in each slab's middle, and followed to the interface along any field there.", "check_against_measurements": {"summary": "The valence offsets were compared with published measurements on 103 pairs, whatever face was measured, and the conduction offsets on 40, many of them derived from measured gaps. They were 0.91 and 0.93 eV off (root mean square). Half of the valence offsets were within 0.38 eV, but 19 missed by over 1 eV, and the worst by 3.9 eV. Sorted afterwards, those with a face that is said to be made neutral by a partly filled plane, or with a warning of a field, did no better than predicting no change, and those with a gap of over 6 eV were about 1.2 eV off. The work and the dipole are unchecked. About a fifth of the library was added after this comparison: most of its magnets, ordered alloys and semimetals, every crystal of over 24 atoms, and those with Pr, Nd or a noble gas.", "properties": {"valence offset": {"bar": "missed, with a mean error in a change of 0.92 eV, against a bar of 0.35 and 1.76 for predicting no change", "least_change_taken_as_resolved": "0.95 eV"}, "conduction offset": {"bar": "missed, with a mean error in a change of 0.70 eV, against a bar of 0.35 and 1.42 for predicting no change", "least_change_taken_as_resolved": "0.95 eV"}}}, "known_limit": "Our DFT code often warns that a k-mesh, which is shifted off Γ, lacks the crystal's symmetry. For 107 bulk crystals with that warning, the HSE06 gaps were within 0.1 eV of VASP's. Its effect on the slabs is untested.", "warnings": ["Nothing tests how far the two crystals would react in time, or whether this interface could be grown. Other faces, endings or oxygen contents can give very different values."], "caution": "Some of these results are doubtful; see the notes after them.", "substrate": {"formula": "SnNb2O6", "space_group": "C2/c", "lattice_lengths_A": [17.081, 4.876, 5.55], "face": "(100)", "cells_in_the_ending": 1, "outer_planes_before_relaxing": "Sn, O₂ at 1.2 Å, O₂ at 2.4 Å, Nb₂ at 2.9 Å (the cut goes through a plane of Sn₂, and leaves it partly filled, with Sn)", "on_the_relaxed_bare_face": "each element's outermost atom lies at a depth of 0.0 Å for Sn, 0.8 Å for O and 2.4 Å for Nb", "hse06_gap_eV": 2.48, "r2scan_rvv10_gap_without_spin_orbit_coupling_eV": 1.91, "spin_orbit_coupling_included": true, "bare_ionisation_energy_eV": 5.58, "bare_electron_affinity_eV": 3.1}, "film": {"formula": "TiO2", "space_group": "I4_1/amd", "lattice_lengths_A": [3.785, 3.785, 9.516], "face": "(101)", "cells_in_the_ending": 1, "outer_planes_before_relaxing": "O, TiO at 0.8 Å, TiO at 1.5 Å, O at 2.3 Å", "on_the_relaxed_bare_face": "each element's outermost atom lies at a depth of 0.0 Å for O and 0.7 Å for Ti", "note": "The lattice lengths are the unstrained crystal's, and the bare levels the strained film's.", "hse06_gap_eV": 3.59, "r2scan_rvv10_gap_without_spin_orbit_coupling_eV": 2.48, "spin_orbit_coupling_included": false, "bare_ionisation_energy_eV": 8.39, "bare_electron_affinity_eV": 4.8}, "fit": "3 cells of TiO₂(101) on 2 of SnNb₂O₆(100), with [1-3-1] along [011], in 54.1 Å² and 216 atoms; the film is strained by −2.2% and −4.8% in the plane and +3.7% along its normal", "values": {"valence_offset_eV": -2.72, "conduction_offset_eV": -1.61, "work_of_separation_J_per_m2": 0.36, "shortest_distance_across_A": 2.53, "interface_dipole_eV": 0.09, "alignment": "staggered (type II), with the lower conduction edge in TiO₂ and the higher valence edge in SnNb₂O₆"}, "standard_errors": {"valence_offset_eV": 0.06, "conduction_offset_eV": 0.06, "interface_dipole_eV": 0.06}, "definitions": {"valence_offset_eV": "The film's valence edge less the substrate's.", "conduction_offset_eV": "The film's conduction edge less the substrate's.", "work_of_separation_J_per_m2": "The energy to part the interface into two relaxed slabs, with the film still strained.", "shortest_distance_across_A": "The shortest distance between an atom of the substrate and one of the film.", "interface_dipole_eV": "How far joining raises the film's levels against the substrate's, from where a common vacuum level puts them.", "standard_errors": "Rough allowances for tied endings, a field in a slab, charge in r²SCAN's bands or a semimetal's gap on the k-mesh. They aren't statistical, and leave out the method's own error."}, "search": ["the learned potential PET-MAD, with D3's dispersion, relaxed 32 placings, and has a work of separation of 0.36 J/m² for this one", "SnNb₂O₆ ends, before relaxing and in one cell of its face, in Sn, O₂ at 1.2 Å, O₂ at 2.4 Å, Nb₂ at 2.9 Å (the cut goes through a plane of Sn₂, and leaves it partly filled, with Sn)", "TiO₂ ends, before relaxing and in one cell of its face, in O, TiO at 0.8 Å, TiO at 1.5 Å, O at 2.3 Å"], "other_endings": [], "bonding": "shortest distance across 2.53 Å (O–Sn, the film's atom first); contacts within 1.17 times their covalent radii and 0.7 Å of both atoms' shortest: Ti–Sn 1.8 per nm² at 3.31 Å", "structure": {"cell_A": [[4.876, 5.55, 0.0], [-4.876, 5.55, 0.0], [0.0, 0.0, 60.48]], "symbols": "Sn O O O O Nb Nb O O O O Nb Nb O O O O Sn Sn O O O O Nb Nb O O O O Nb Nb O O O O Sn Sn O O O O Nb Nb O O O O Nb Nb O O O O Sn Sn O O O O Nb Nb O O O O Nb Nb O O O O Sn Sn O O O O Nb Nb O O O O Nb Nb O O O O Sn Sn O O O O Nb Nb O O O O Nb Nb O O O O Sn O Ti O O Ti O O Ti O O Ti O O Ti O O Ti O O Ti O O Ti O O Ti O O Ti O O Ti O O Ti O O Ti O O Ti O O Ti O O Ti O O Ti O O Ti O O Ti O O Ti O O Ti O O Ti O O Ti O O Ti O O Ti O O Ti O O Ti O O Ti O O Ti O O Ti O O Ti O O Ti O O Ti O O Ti O O Ti O O Ti O", "substrate_atoms": 108, "positions_from_the_learned_potential_A": [[-3.87, 6.26, 6.59], [1.97, 4.57, 7.36], [-2.26, 7.25, 7.48], [0.11, 2.81, 8.53], [-0.08, 0.15, 8.44], [1.27, 4.15, 8.99], [-1.34, 7.01, 9.03], [-2.69, 5.94, 9.92], [2.71, 3.18, 9.89], [0.25, 4.39, 10.9], [-0.28, 7.15, 10.96], [-3.71, 6.17, 11.8], [-1.17, 8.95, 11.8], [-2.64, 7.6, 12.26], [2.64, 4.83, 12.26], [-4.49, 5.74, 13.45], [-0.39, 8.52, 13.45], [-1.14, 6.64, 14.69], [1.14, 3.86, 14.69], [-0.39, 10.31, 15.93], [0.39, 1.98, 15.93], [-2.24, 8.45, 17.13], [-2.64, 5.67, 17.13], [3.71, 4.33, 17.58], [1.17, 1.55, 17.58], [-0.31, 6.14, 18.43], [0.31, 3.37, 18.43], [2.75, 4.51, 19.49], [-2.75, 7.28, 19.49], [-1.27, 6.32, 20.34], [1.27, 3.55, 20.34], [-0.2, 7.75, 20.79], [0.2, 4.98, 20.79], [-2.05, 5.89, 21.99], [2.05, 3.12, 21.99], [-3.58, 6.79, 23.23], [-1.3, 9.56, 23.23], [2.05, 4.91, 24.47], [-2.05, 7.68, 24.47], [0.2, 3.05, 25.66], [-0.2, 5.82, 25.66], [1.28, 4.46, 26.14], [-1.28, 7.23, 26.13], [-2.71, 6.26, 27.01], [2.72, 3.5, 26.96], [0.28, 4.69, 27.99], [-0.3, 7.47, 28.01], [-3.68, 6.44, 28.96], [-1.15, 9.2, 28.9], [-2.57, 7.84, 29.37], [2.52, 5.0, 29.45], [-4.32, 5.96, 30.61], [-0.32, 8.93, 30.5], [1.41, 4.53, 31.37], [1.0, 6.26, 6.59], [-2.9, 4.57, 7.36], [2.61, 7.25, 7.48], [0.11, 8.36, 8.53], [-0.08, 5.7, 8.44], [-3.61, 4.15, 8.99], [3.53, 7.01, 9.03], [2.19, 5.94, 9.92], [-2.16, 3.18, 9.89], [0.25, 9.94, 10.9], [-0.28, 1.6, 10.96], [1.17, 6.17, 11.8], [-1.17, 3.4, 11.8], [2.24, 7.6, 12.26], [-2.24, 4.83, 12.26], [0.39, 5.74, 13.45], [-0.39, 2.97, 13.45], [3.74, 6.64, 14.69], [1.14, 9.41, 14.69], [-0.39, 4.76, 15.93], [0.39, 7.53, 15.93], [-2.24, 2.9, 17.13], [2.24, 5.67, 17.13], [-1.17, 4.33, 17.58], [1.17, 7.1, 17.58], [-0.31, 0.59, 18.43], [0.31, 8.92, 18.43], [-2.13, 4.51, 19.49], [2.13, 7.28, 19.49], [3.61, 6.32, 20.34], [1.27, 9.1, 20.34], [-0.2, 2.2, 20.79], [0.2, 10.53, 20.79], [2.83, 5.89, 21.99], [2.05, 8.67, 21.99], [1.3, 6.79, 23.23], [-1.3, 4.01, 23.23], [-2.83, 4.91, 24.47], [2.83, 7.68, 24.47], [0.2, 8.6, 25.66], [-0.2, 0.27, 25.66], [-3.59, 4.45, 26.15], [-1.26, 1.69, 26.13], [2.18, 6.26, 27.01], [-2.14, 3.49, 26.96], [0.27, 10.22, 28.02], [-0.28, 1.88, 28.06], [1.16, 6.52, 28.89], [-1.05, 3.62, 28.91], [2.3, 7.88, 29.41], [-2.28, 4.97, 29.4], [0.4, 6.12, 30.5], [-0.11, 3.44, 30.47], [-3.48, 4.17, 31.34], [1.21, 4.97, 53.89], [2.84, 4.97, 53.15], [3.34, 6.82, 53.41], [-0.2, 10.52, 52.33], [0.17, 1.27, 52.35], [2.01, 4.97, 51.55], [-0.18, 1.27, 50.33], [1.55, 4.97, 49.64], [1.93, 6.82, 49.49], [3.38, 4.97, 48.78], [3.7, 6.82, 48.58], [0.63, 4.98, 47.94], [3.34, 6.81, 46.7], [0.27, 1.27, 46.05], [0.6, 6.82, 45.85], [2.04, 4.97, 45.14], [2.37, 6.82, 44.93], [-0.7, 1.28, 44.29], [2.01, 6.81, 43.05], [-1.07, 1.27, 42.4], [4.14, 4.97, 42.21], [0.71, 4.97, 41.49], [1.04, 6.82, 41.28], [2.84, 6.83, 40.64], [0.68, 6.81, 39.4], [2.48, 6.82, 38.75], [2.82, 4.97, 38.6], [-0.63, 1.26, 37.83], [-0.26, 10.52, 37.71], [1.5, 6.82, 37.02], [4.18, 4.98, 35.77], [1.15, 6.81, 35.01], [1.53, 4.97, 35.01], [2.87, 6.82, 33.93], [3.35, 4.96, 34.14], [0.12, 10.48, 33.41], [1.21, 8.67, 53.89], [-2.04, 3.12, 53.15], [-1.54, 4.97, 53.41], [-0.2, 3.12, 52.33], [0.17, 4.97, 52.35], [2.01, 8.67, 51.55], [-0.18, 4.97, 50.33], [1.55, 8.67, 49.64], [-2.95, 4.97, 49.49], [-1.5, 3.12, 48.78], [-1.17, 4.97, 48.58], [0.63, 8.68, 47.94], [-1.53, 4.96, 46.7], [0.27, 4.97, 46.05], [-4.28, 4.97, 45.85], [2.04, 8.67, 45.14], [-2.5, 4.97, 44.93], [-0.7, 4.98, 44.29], [-2.87, 4.96, 43.05], [-1.07, 4.97, 42.4], [-0.73, 3.12, 42.21], [0.71, 8.67, 41.49], [-3.84, 4.97, 41.28], [-2.04, 4.98, 40.64], [-4.2, 4.96, 39.4], [-2.4, 4.97, 38.75], [-2.06, 3.12, 38.6], [-0.63, 4.97, 37.82], [-0.25, 3.11, 37.71], [-3.39, 4.96, 37.01], [-0.7, 3.1, 35.79], [-3.73, 4.97, 35.04], [1.51, 8.67, 35.0], [-2.02, 4.98, 33.99], [-1.52, 3.11, 34.17], [0.12, 3.16, 33.45], [-3.67, 6.82, 53.89], [-2.04, 6.82, 53.15], [-1.54, 8.67, 53.41], [-0.2, 6.82, 52.33], [0.17, 8.67, 52.35], [-2.86, 6.82, 51.55], [-0.18, 8.67, 50.33], [-3.32, 6.82, 49.64], [1.93, 3.12, 49.49], [-1.5, 6.82, 48.78], [-1.17, 8.67, 48.58], [0.63, 1.28, 47.94], [-1.53, 8.66, 46.7], [0.27, 8.67, 46.05], [0.6, 3.12, 45.85], [-2.83, 6.82, 45.14], [2.37, 3.12, 44.93], [-0.7, 8.68, 44.29], [2.01, 3.1, 43.05], [-1.07, 8.67, 42.4], [-0.73, 6.82, 42.21], [0.71, 1.27, 41.49], [1.04, 3.12, 41.28], [-2.04, 8.68, 40.64], [0.68, 3.1, 39.4], [2.48, 3.12, 38.75], [-2.06, 6.82, 38.59], [-0.63, 8.67, 37.82], [-0.24, 6.82, 37.72], [1.49, 3.12, 37.01], [-0.69, 6.82, 35.8], [1.14, 3.12, 35.03], [-3.38, 6.82, 35.0], [-2.01, 8.65, 33.98], [-1.51, 6.82, 34.2], [0.12, 6.79, 33.46]], "relaxed_positions_A": [[-3.87, 6.26, 6.59], [1.97, 4.57, 7.36], [-2.26, 7.25, 7.48], [0.11, 2.81, 8.53], [-0.08, 0.15, 8.44], [1.27, 4.15, 8.99], [-1.34, 7.01, 9.03], [-2.69, 5.94, 9.92], [2.71, 3.18, 9.89], [0.25, 4.39, 10.9], [-0.28, 7.15, 10.96], [-3.71, 6.17, 11.8], [-1.17, 8.95, 11.8], [-2.64, 7.6, 12.26], [2.64, 4.83, 12.26], [-4.49, 5.74, 13.45], [-0.39, 8.52, 13.45], [-1.14, 6.64, 14.69], [1.14, 3.86, 14.69], [-0.39, 10.31, 15.93], [0.39, 1.98, 15.93], [-2.24, 8.45, 17.13], [-2.64, 5.67, 17.13], [3.71, 4.33, 17.58], [1.17, 1.55, 17.58], [-0.31, 6.14, 18.43], [0.31, 3.37, 18.43], [2.75, 4.51, 19.49], [-2.75, 7.28, 19.49], [-1.27, 6.32, 20.34], [1.27, 3.55, 20.34], [-0.2, 7.75, 20.79], [0.2, 4.98, 20.79], [-2.05, 5.89, 21.99], [2.05, 3.12, 21.99], [-3.58, 6.79, 23.23], [-1.3, 9.56, 23.23], [2.05, 4.91, 24.47], [-2.05, 7.68, 24.47], [0.2, 3.05, 25.66], [-0.2, 5.82, 25.66], [1.27, 4.48, 26.12], [-1.28, 7.24, 26.12], [-2.7, 6.25, 27.03], [2.72, 3.5, 26.97], [0.28, 4.7, 27.99], [-0.29, 7.47, 28.0], [-3.67, 6.44, 28.95], [-1.15, 9.21, 28.88], [-2.58, 7.85, 29.37], [2.52, 5.01, 29.47], [-4.28, 5.94, 30.61], [-0.31, 8.9, 30.48], [1.39, 4.53, 31.35], [1.0, 6.26, 6.59], [-2.9, 4.57, 7.36], [2.61, 7.25, 7.48], [0.11, 8.36, 8.53], [-0.08, 5.7, 8.44], [-3.61, 4.15, 8.99], [3.53, 7.01, 9.03], [2.19, 5.94, 9.92], [-2.16, 3.18, 9.89], [0.25, 9.94, 10.9], [-0.28, 1.6, 10.96], [1.17, 6.17, 11.8], [-1.17, 3.4, 11.8], [2.24, 7.6, 12.26], [-2.24, 4.83, 12.26], [0.39, 5.74, 13.45], [-0.39, 2.97, 13.45], [3.74, 6.64, 14.69], [1.14, 9.41, 14.69], [-0.39, 4.76, 15.93], [0.39, 7.53, 15.93], [-2.24, 2.9, 17.13], [2.24, 5.67, 17.13], [-1.17, 4.33, 17.58], [1.17, 7.1, 17.58], [-0.31, 0.59, 18.43], [0.31, 8.92, 18.43], [-2.13, 4.51, 19.49], [2.13, 7.28, 19.49], [3.61, 6.32, 20.34], [1.27, 9.1, 20.34], [-0.2, 2.2, 20.79], [0.2, 10.53, 20.79], [2.83, 5.89, 21.99], [2.05, 8.67, 21.99], [1.3, 6.79, 23.23], [-1.3, 4.01, 23.23], [-2.83, 4.91, 24.47], [2.83, 7.68, 24.47], [0.2, 8.6, 25.66], [-0.2, 0.27, 25.66], [-3.59, 4.46, 26.13], [-1.26, 1.7, 26.11], [2.18, 6.26, 27.02], [-2.14, 3.49, 26.97], [0.27, 10.22, 28.02], [-0.29, 1.87, 28.06], [1.17, 6.54, 28.87], [-1.05, 3.62, 28.89], [2.29, 7.9, 29.42], [-2.27, 4.96, 29.41], [0.4, 6.11, 30.48], [-0.09, 3.41, 30.45], [-3.47, 4.12, 31.29], [1.15, 4.96, 53.81], [2.78, 4.96, 53.06], [3.28, 6.81, 53.32], [-0.26, 10.52, 52.24], [0.11, 1.26, 52.26], [1.95, 4.97, 51.46], [-0.24, 1.26, 50.24], [1.49, 4.97, 49.55], [1.86, 6.82, 49.41], [3.31, 4.97, 48.7], [3.64, 6.82, 48.49], [0.57, 4.98, 47.85], [3.28, 6.8, 46.61], [0.21, 1.26, 45.96], [0.54, 6.82, 45.77], [1.98, 4.97, 45.05], [2.31, 6.82, 44.84], [-0.77, 1.28, 44.2], [1.95, 6.8, 42.96], [-1.13, 1.26, 42.31], [4.08, 4.97, 42.12], [0.65, 4.97, 41.4], [0.98, 6.82, 41.19], [2.78, 6.83, 40.56], [0.62, 6.8, 39.31], [2.42, 6.81, 38.66], [2.77, 4.96, 38.51], [-0.69, 1.26, 37.73], [-0.32, 10.51, 37.59], [1.45, 6.82, 36.94], [4.14, 4.98, 35.66], [1.13, 6.81, 34.91], [1.51, 4.97, 34.93], [2.84, 6.82, 33.84], [3.32, 4.95, 34.0], [0.1, 10.45, 33.31], [1.15, 8.67, 53.81], [-2.1, 3.11, 53.06], [-1.6, 4.96, 53.32], [-0.26, 3.12, 52.24], [0.11, 4.96, 52.26], [1.95, 8.67, 51.46], [-0.24, 4.96, 50.24], [1.49, 8.67, 49.55], [-3.01, 4.97, 49.41], [-1.56, 3.12, 48.7], [-1.23, 4.97, 48.49], [0.57, 8.68, 47.85], [-1.59, 4.95, 46.61], [0.21, 4.96, 45.96], [-4.34, 4.97, 45.77], [1.98, 8.67, 45.05], [-2.57, 4.97, 44.84], [-0.77, 4.98, 44.2], [-2.93, 4.95, 42.96], [-1.13, 4.96, 42.31], [-0.8, 3.12, 42.12], [0.65, 8.67, 41.4], [-3.9, 4.97, 41.19], [-2.1, 4.98, 40.56], [-4.26, 4.95, 39.31], [-2.46, 4.96, 38.66], [-2.11, 3.12, 38.52], [-0.69, 4.96, 37.72], [-0.32, 3.11, 37.59], [-3.44, 4.96, 36.93], [-0.74, 3.09, 35.67], [-3.77, 4.97, 34.95], [1.49, 8.66, 34.91], [-2.05, 4.99, 33.92], [-1.55, 3.12, 34.02], [0.1, 3.2, 33.34], [-3.73, 6.82, 53.81], [-2.1, 6.81, 53.06], [-1.6, 8.67, 53.32], [-0.26, 6.82, 52.24], [0.11, 8.66, 52.26], [-2.93, 6.82, 51.46], [-0.24, 8.67, 50.24], [-3.39, 6.82, 49.55], [1.86, 3.12, 49.41], [-1.56, 6.82, 48.7], [-1.23, 8.67, 48.49], [0.57, 1.28, 47.85], [-1.59, 8.65, 46.61], [0.21, 8.66, 45.96], [0.54, 3.12, 45.77], [-2.9, 6.82, 45.05], [2.31, 3.12, 44.84], [-0.77, 8.68, 44.2], [1.95, 3.1, 42.96], [-1.13, 8.66, 42.31], [-0.8, 6.82, 42.12], [0.65, 1.27, 41.4], [0.98, 3.12, 41.19], [-2.1, 8.68, 40.56], [0.62, 3.1, 39.31], [2.42, 3.11, 38.66], [-2.11, 6.81, 38.52], [-0.69, 8.67, 37.72], [-0.3, 6.81, 37.61], [1.44, 3.12, 36.93], [-0.72, 6.82, 35.71], [1.11, 3.12, 34.94], [-3.43, 6.82, 34.9], [-2.05, 8.64, 33.91], [-1.54, 6.82, 34.1], [0.09, 6.78, 33.36]], "largest_force_eV_per_A": 0.107}, "notes_on_the_results": {"warnings": ["SnNb₂O₆'s bare levels, and so the dipole, are those of its partly filled plane, and may be far from a real surface's. So may the line-up, where the crystals hardly bond.", "The slab of TiO₂ carries a field, by which its levels are put 0.37 eV lower at the interface than in its middle. The values are less sure for that.", "In the slab of TiO₂, the elements' potentials have shifted from the bulk's by amounts that differ by 0.29 eV, and their mean places its edges."]}, "run_times": ["structure search with the learned potential PET-MAD and D3 (216 atoms): 514 s on 16 vCPUs (AMD EPYC).", "r²SCAN+rVV10 potentials and edges of a bulk crystal in our DFT code, 2 runs (6 to 18 atoms): 7 to 25 s each on 16 vCPUs (Intel Xeon).", "HSE06 band edges of a bulk crystal in our DFT code (18 atoms): 12 s on 60 vCPUs (AMD EPYC).", "HSE06 band edges of a bulk crystal in our DFT code (6 atoms): 8 s on 16 vCPUs (AMD EPYC).", "r²SCAN+rVV10 relaxation of a slab in our DFT code, 3 runs (108 to 216 atoms): 42 to 448 s each on 16 vCPUs (AMD EPYC, Intel Xeon).", "r²SCAN+rVV10 single point of a slab in our DFT code (216 atoms): 316 s on 60 vCPUs (Intel Xeon).", "r²SCAN+rVV10 single point of a slab in our DFT code, 2 runs (108 atoms): 91 to 209 s each on 16 vCPUs (Intel Xeon)."]}